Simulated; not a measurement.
{"formula": "Ge(SO4)2", "space_group": "R3", "property": "band gap", "method": {"name": "HSE06, without phonons or spin–orbit coupling, but for the values that name the coupling", "program": "dft", "known_error": "In our tests on crystals other than halides to which it gave 4 to 6 eV, HSE06 missed 14 measured band gaps by 0.4 eV on average, nearly always too narrow, and 28 edges of absorption by as much, either way."}, "notes": ["HSE06's band edges were sought on its k-mesh, at points where the ground state's bands lie at or near their edges, and where its own levels pointed to a narrower gap. So a place that symmetry doesn't fix is usually taken from those bands, and is only rough.", "Coordinates of k are in the reciprocal axes of the conventional cell."], "structure": {"cell": {"a": 7.937, "c": 21.949}, "sites": [["Ge", "3a", 0, 0, 0], ["Ge", "3a", 0, 0, 0.2032], ["Ge", "3a", 0, 0, 0.4934], ["S", "9b", 0.0089, 0.2853, 0.1001], ["S", "9b", 0.0434, 0.6689, 0.2652], ["O", "9b", 0.03, 0.1953, 0.4372], ["O", "9b", 0.0438, 0.8257, 0.5406], ["O", "9b", 0.0696, 0.2168, 0.1552], ["O", "9b", 0.0796, 0.5247, 0.4298], ["O", "9b", 0.0885, 0.2293, 0.0456], ["O", "9b", 0.1736, 0.7309, 0.9149], ["O", "9b", 0.1884, 0.7701, 0.3095], ["O", "9b", 0.197, 0.7471, 0.6156]], "relaxed_in": "r²SCAN", "starting_structure": "a guess, made by putting other elements into another crystal's structure, and relaxing or resizing it with learned potentials"}, "values": {"band_gap_eV": 5.01, "gap_type": "indirect, but nearly direct", "valence_top_at": "near k = (0, 0, 0.57)", "conduction_bottom_at": "Γ", "least_direct_gap_eV": 5.02, "least_direct_gap_at": "Γ", "band_gap_with_spin_orbit_eV": 5.01}, "ground_state": {"method": "r²SCAN", "program": "dft", "energy_above_hull_meV_per_atom": 24, "band_gap_eV": 3.78, "magnetic_order": "none"}, "notes_on_the_results": {"notes": ["At their nearest, the two edges' k-points lie 0.16 Å⁻¹ apart.", "Spin–orbit coupling doesn't change the gap in r²SCAN on this structure, and so is taken not to change HSE06's.", "The remaining notes are on the crystal's structure and ground state.", "The crystal lies 24 meV per atom above another structure of this formula, one from our own calculations in space group P-3, whose strongest bonds, judged by their lengths, form layers."]}, "run_times": {"this_property": ["HSE06 single point with band energies (33 atoms, 16 k-points, bands at 3 k-points): 48 s on 16 vCPUs (AMD EPYC).", "r²SCAN+SOC single point with band energies (33 atoms, 3×3×3 k-mesh, with a search for the band edges over many further k-points): 77 s on 16 vCPUs (AMD EPYC).", "Together these used 33 vCPU-minutes.", "Of these, the runs added for a study of the band edges with spin–orbit coupling (methods run: r²SCAN+SOC) used 21 vCPU-minutes.", "A calculation may also rest on runs that weren't added for it."]}}